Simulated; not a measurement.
{"property": "how strain changes a point defect's energies", "host": "monoclinic ZrO2", "formula": "ZrO2", "defect": "La on a site of Zr paired with Ta on a site of Zr", "symbol": "La_Zr–Ta_Zr", "method": "Plane-wave PAW DFT, in a supercell of 144 sites with one k-point away from Γ, Gaussian smearing of 0.01 eV and no symmetry, at 0 K and without vibrations, dispersion or spin–orbit coupling. Each charge starts from its own lowest site, structure and spin, which a search of many sites, rebonded shapes and random moves had found in r²SCAN and HSE06, without strain and with an older build. HSE06 relaxed the atoms to 0.005 eV/Å without strain, and to 0.01 at each strain of the series. DD-r²SCAN and r²SCAN each moved the atoms again, without strain. Each method has its own lattice and elastic constants, and its cutoff's middle is 510 eV in HSE06, 570 eV in DD-r²SCAN and 570 eV in r²SCAN. DD-r²SCAN is a dielectric-dependent global hybrid on r²SCAN, whose 20.6% of exact exchange is the inverse of r²SCAN's optical permittivity. Each relaxed cell was searched for lower electronic states, with an open shell's net spin held. A strained one starts from the unstrained structure and magnetic order, so another form may come lower under strain. Dipoles come from the stress less the perfect supercell's, averaged over the defect's own symmetry. Charged formation energies have Kumagai and Oba's correction, with r²SCAN's static permittivity and its slope in the strain. Their dipoles take the band edge's own slope, in place of the program's estimated offset.", "known_error": "Against measurements, and as a share of their mean size, HSE06 missed the volumes of 12 dopants in Si, Ge, GaAs and diamond by 20% on average, the pressure shifts of 16 levels in Si, Ge, GaAs and InP by 19%, and the traceless dipoles of 6 defects in Si and diamond by 26%, with every clear sign right. Most of those levels' shifts are largely the band's own. No other host was checked, and so no oxide or nitride.", "definitions": "Strain and stress are positive in tension. The conventional cell's a lies along x and its b in the plane of x and y, and tensors are listed as xx, yy, zz, yz, xz and xy. The elastic dipole is minus the formation energy's slope in the strain, with the atoms' chemical potentials fixed. The relaxation volume is that energy's slope in the pressure, where 1 Å³ is 6.24 meV/GPa. It's the crystal's change of volume at a fixed number of sites. An atom's listed neighbours are only its nearest, and may leave out bonds that are over about a tenth longer. A charged defect's values depend on where its electrons go, and have the Fermi level tied to the valence band's top unless they name the conduction band. Where a strain splits either edge, dipoles and slopes take its mean, while the series takes the highest valence state and the lowest conduction one. Under biaxial strain the crystal is a film on the named plane with a free face, and under uniaxial stress a bar along the named direction with free sides, both by linear elasticity. The values hold only for the printed form and its copies under the host's symmetry. Any form on an unlike site or along an unlike bond wasn't strained, though it can lie close in energy and have slopes of the other sign.", "notes": ["By the search it can also take the charge +1 and +2, at which it wasn't strained.", "All the methods share a supercell and k-point that needn't have the host's symmetry. Where an unpaired electron has nearly equal orbitals to choose from, that can pick one or turn the dipole.", "At a biaxial strain of -2% in HSE06, the charge -1 may have changed its form, as an atom moved 0.34 Å."], "host_crystal": {"space_group": "P2_1/c", "a_b_c_Å": {"HSE06": [5.15, 5.197, 5.323], "DD-r²SCAN": [5.135, 5.199, 5.305], "r²SCAN": [5.153, 5.225, 5.33]}, "β_in_HSE06_degrees": 99.6, "volume_per_atom_Å3": {"HSE06": 11.71, "DD-r²SCAN": 11.65, "r²SCAN": 11.8}, "bulk_modulus_GPa": {"HSE06": 203, "DD-r²SCAN": 185, "r²SCAN": 176}, "elastic_constants_in_HSE06_GPa": {"C11": 344, "C12": 177, "C13": 107, "C15": 45, "C22": 393, "C23": 170, "C25": -6, "C33": 293, "C35": 1, "C44": 87, "C46": -10, "C55": 92, "C66": 130}, "band_gap_eV": {"HSE06": 5.3, "DD-r²SCAN": 6.02, "r²SCAN": 4.15}, "gap_under_pressure_meV_per_GPa": {"HSE06": -3.6, "DD-r²SCAN": 1.9, "r²SCAN": 0.8}, "dipole_to_add_per_unit_charge_for_the_conduction_band_in_HSE06_eV": [0.1, 3.7, -3.5, 0.0, -2.1, 0.0]}, "states": [{"charge": 0, "net_spin_μB": 0, "structure_in_HSE06": {"point_group_within_0.1_Å": "1", "in_words": "One La has 7 O at 2.25 to 2.44 Å, and lies on a site of Zr, which in the perfect crystal has 7 neighbours at a mean 2.15 Å. One Ta has 7 O at 1.93 to 2.25 Å, and lies on a site of Zr, which in the perfect crystal has 7 neighbours at a mean 2.15 Å. The host's other largest moves are O by 0.32 Å.", "nearest_atoms_Å": ["La 1.23 -0.19 1.16", "Ta -1.22 0.19 -1.16", "O 0.35 -0.93 -0.99", "O -0.02 1.59 -1.80", "O -0.70 0.85 0.63", "O -1.86 -1.27 -2.48", "O -2.27 1.17 -2.72", "O -2.87 1.22 -0.24", "O -2.27 -1.37 0.08", "O 0.06 -1.98 1.88", "O 2.09 1.35 2.66", "O 2.90 -1.46 0.01", "O 2.51 1.39 -0.17", "O 2.48 -1.40 2.87"]}, "Bader_charges_and_volumes_in_HSE06": "La +2.19 e and 16.4 Å³; Ta +3.08 e and 9.0 Å³; the perfect host's O -1.36 e and 12.7 Å³; the perfect host's Zr +2.73 e and 9.8 Å³", "elastic_dipole_eV": {"HSE06": [14.2, 13.4, 11.2, -1.1, 3.5, 2.3], "DD-r²SCAN": [13.7, 13.7, 9.4, -1.1, 4.2, 2.3], "r²SCAN": [13.1, 12.9, 8.9, -1.1, 4.0, 2.1]}, "relaxation_volume_Å3": {"HSE06": 9.5, "DD-r²SCAN": 8.7, "r²SCAN": 8.8}, "slopes_of_the_formation_energy": {"meV_per_%_of_biaxial_strain": {"(0 0 1)": {"HSE06": -155, "DD-r²SCAN": -164, "r²SCAN": -156}}, "meV_per_%_of_strain_under_uniaxial_stress": {"[1 0 0]": {"HSE06": -55, "DD-r²SCAN": -51, "r²SCAN": -49}}}}, {"charge": -1, "net_spin_μB": 1, "structure_in_HSE06": {"point_group_within_0.04_Å": "1", "in_words": "One La has 7 O at 2.26 to 2.45 Å, and lies on a site of Zr, which in the perfect crystal has 7 neighbours at a mean 2.15 Å. One Ta has 7 O at 1.98 to 2.24 Å, and lies on a site of Zr, which in the perfect crystal has 7 neighbours at a mean 2.15 Å. The host's other largest moves are O by 0.35 Å. The largest moments, in μB, are 0.65 on Ta.", "nearest_atoms_Å": ["La 1.25 -0.18 1.13", "Ta -1.24 0.18 -1.12", "O -0.75 0.79 0.70", "O 0.42 -0.97 -0.99", "O 0.01 1.64 -1.82", "O -1.81 -1.31 -2.54", "O -2.27 1.19 -2.73", "O -2.28 -1.39 0.09", "O -2.92 1.29 -0.16", "O 0.07 -1.96 1.88", "O 2.11 1.35 2.65", "O 2.54 1.40 -0.17", "O 2.96 -1.45 0.02", "O 2.50 -1.39 2.86"]}, "Bader_charges_and_volumes_in_HSE06": "La +2.18 e and 16.4 Å³; Ta +2.69 e and 10.4 Å³", "elastic_dipole_eV": {"HSE06": [18.0, 15.0, 9.9, -0.7, 1.7, 1.7], "DD-r²SCAN": [18.5, 15.3, 10.0, -0.8, 2.2, 1.9], "r²SCAN": [17.1, 13.8, 9.1, -0.8, 2.0, 1.7]}, "relaxation_volume_Å3": {"HSE06": 10.6, "DD-r²SCAN": 11.3, "r²SCAN": 11.0}, "relaxation_volume_with_the_Fermi_level_at_the_conduction_band_Å3": {"HSE06": 11.2, "DD-r²SCAN": 11.0, "r²SCAN": 10.9}, "slopes_of_the_formation_energy": {"meV_per_%_of_biaxial_strain": {"(0 0 1)": {"HSE06": -229, "DD-r²SCAN": -229, "r²SCAN": -210}}, "meV_per_%_of_strain_under_uniaxial_stress": {"[1 0 0]": {"HSE06": -98, "DD-r²SCAN": -103, "r²SCAN": -97}}}}], "levels": [{"transition": "(0/-1)", "above_the_valence_band_eV": {"HSE06": 4.76, "DD-r²SCAN": 5.13, "r²SCAN": 4.0}, "growth_of_its_distance_from_the_valence_band_meV_per_GPa": {"HSE06": 7, "DD-r²SCAN": 16, "r²SCAN": 14}, "growth_of_its_distance_from_the_conduction_band_meV_per_GPa": {"HSE06": -11, "DD-r²SCAN": -14, "r²SCAN": -13}}], "agreement_of_the_methods": "Each of the defect's volumes and slopes has 3 methods. Of the 9 that aren't close to zero, they agree on every sign, and their range is a median 8% of the largest size. They agree on the order of the charges' volumes.", "series_in_HSE06": {"hydrostatic_pressure": {"volume_change_%": [-1.5, 0.0, 1.5], "pressure_GPa": [2.91, 0.0, -3.05], "band_gap_eV": [5.294, 5.296, 5.311], "charge_0": {"change_in_formation_energy_meV": [167, 0, -187], "mean_distance_from_La_to_its_7_nearest_O_Å": [2.351, 2.361, 2.373], "mean_distance_from_Ta_to_its_6_nearest_O_Å": [2.032, 2.035, 2.037]}, "charge_-1": {"change_in_formation_energy_meV": [202, 0, -202], "mean_distance_from_La_to_its_7_nearest_O_Å": [2.353, 2.362, 2.372], "mean_distance_from_Ta_to_its_5_nearest_O_Å": [2.062, 2.07, 2.079]}, "(0/-1)_above_the_valence_band_eV": [4.798, 4.763, 4.748]}, "biaxial_strain_on_(0 0 1)": {"strain_%": [-2.0, -1.0, 0.0, 1.0, 2.0], "stress_GPa": [-8.19, -4.09, 0.0, 3.97, 7.74], "volume_change_per_unit_strain": 1.05, "band_gap_eV": [5.553, 5.396, 5.296, 5.226, 5.17], "rise_of_the_valence_top_beyond_its_mean_slope_meV": [-42, -12, 0, -10, -36], "charge_0": {"change_in_formation_energy_meV": [239, 144, 0, -160, -325], "mean_distance_from_La_to_its_7_nearest_O_Å": [2.351, 2.354, 2.361, 2.369, 2.378], "mean_distance_from_Ta_to_its_6_nearest_O_Å": [2.019, 2.027, 2.035, 2.042, 2.048]}, "charge_-1": {"change_in_formation_energy_meV": [425, 234, 0, -221, -429], "mean_distance_from_La_to_its_7_nearest_O_Å": [2.351, 2.354, 2.362, 2.371, 2.38], "mean_distance_from_Ta_to_its_5_nearest_O_Å": [2.066, 2.066, 2.07, 2.074, 2.079]}, "(0/-1)_above_the_valence_band_eV": [4.949, 4.853, 4.763, 4.701, 4.66]}, "uniaxial_stress_along_[1 0 0]": {"strain_%": [-1.0, 0.0, 1.0], "stress_GPa": [-2.3, 0.0, 2.43], "volume_change_per_unit_strain": 0.47, "band_gap_eV": [5.296, 5.296, 5.285], "charge_0": {"change_in_formation_energy_meV": [51, 0, -59], "mean_distance_from_La_to_its_7_nearest_O_Å": [2.359, 2.361, 2.364], "mean_distance_from_Ta_to_its_6_nearest_O_Å": [2.034, 2.035, 2.036]}, "charge_-1": {"change_in_formation_energy_meV": [96, 0, -102], "mean_distance_from_La_to_its_7_nearest_O_Å": [2.36, 2.362, 2.364], "mean_distance_from_Ta_to_its_5_nearest_O_Å": [2.069, 2.07, 2.071]}, "(0/-1)_above_the_valence_band_eV": [4.808, 4.763, 4.721]}}, "run_times": ["HSE06 relaxation and search for lower states of the perfect supercell, in the DFT code (144 atoms): 37 s on one H200.", "HSE06 relaxation and search for lower states, in the DFT code, 2 runs (144 atoms): 38 to 51 s each on one H100.", "HSE06 relaxations and searches for lower states under strain of the perfect supercell, in the DFT code, 2 runs (144 atoms): 54 to 107 s each on one H100.", "HSE06 relaxations and searches for lower states under strain of the perfect supercell, in the DFT code (144 atoms): 51 s on one H200.", "HSE06 relaxations and searches for lower states under strain, in the DFT code, 2 runs (144 atoms): 232 to 278 s each on one H100.", "DD-r²SCAN relaxation and search for lower states of the perfect supercell, in the DFT code (144 atoms): 49 s on one H200.", "DD-r²SCAN relaxation and search for lower states, in the DFT code, 2 runs (144 atoms): 56 to 76 s each on one H100.", "r²SCAN relaxation and search for lower states of the perfect supercell, in the DFT code (144 atoms): 147 s on 8 vCPUs (AMD EPYC).", "r²SCAN relaxation and search for lower states, in the DFT code, 2 runs (144 atoms): 292 to 417 s each on 8 vCPUs (AMD EPYC 9755)."]}